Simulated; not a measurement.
{"property": "local vibrational modes of a defect", "host": "bixbyite In₂O₃", "formula": "In2O3", "defect": "an interstitial O paired with an interstitial O", "symbol": "O_i–O_i", "charge": "-2", "space_group_of_the_host": "Ia-3", "series": ["Local modes of an interstitial O paired with another defect, in bixbyite In₂O₃", "Local modes of O_i–O_i in bixbyite In₂O₃, by charge", "Local modes of O_i–O_i(-2) across hosts"], "method": "Every value is calculated by DFT, and not measured, in the plane-wave PAW program VASP 6.6.1, and is in the meta-GGA r²SCAN unless it's under another method's name. The cell has 160 sites, on the lattice of r²SCAN in our DFT code, with one mean-value k-point, a cutoff of 500 eV and the PAW files In_d and O_GW_new. Its charge has a uniform background, and its forces no correction for that. Each run began with a rough one in PBEsol, from neutral atoms, whose mismatch in charge can set off a BRMIX warning there. The form and spin that it starts from were the lowest at this charge in HSE06, in a search of many sites, shapes and spins in our DFT code, on an earlier build, in which this charge is stable for some Fermi levels. That leaves out states whose carrier spreads into the host's bands. Such a search misses a lower form in about 4% of cases. r²SCAN relaxed that start, and moved each light atom (O#2 and O#1) by ±0.02 Å along three axes. The other force constants began as the perfect supercell's in r²SCAN, with guessed springs for new bonds. Those that a local mode needs were then calculated, by further moves along it, until at least 95% of it lay along calculated moves. That analysis is by our own code. To compare methods, r²SCAN, the screened hybrid HSE06 and the GGAs PBEsol and RPBE were each set to relax the defect in a cell of 80 sites with one k-point, and to move it there along the highest of those modes, up to three (only the highest of a degenerate set), allowing for a small change in their shape. All keep that one lattice. Each method's own would change its values. There is no dispersion term, spin–orbit coupling, temperature or zero-point expansion of the lattice.", "lab_check": "For modes of heavier atoms, r²SCAN passed a check against 45 measured lines in semiconductors, with none in an oxide. It found no mode for one. Its harmonic values of the rest were 2.0% off on average and 9% at worst, and its changes between defects in one host were 8% off, with the right sign in 269 of the 270 that were over 3%. HSE06 was about 2% off, and PBEsol and RPBE 3 to 4% too low. Over both H and heavier atoms, 45 isotope shifts were 4.6% off. Most of the measured lines were read in abstracts, reviews and tables, and no mode in a gap of the host's bands was among them.", "known_error": "Most defects' modes in such crystals differ by under 3% between this cell and a smaller one. But among those for which the smaller was given up, as here, they differed by up to 15%, and no cell larger than this one was tried. Harder PAW files at 950 eV changed 115 defects' modes by 0.5% on average and 7% at most. Moving every atom changed three defects' by at most 0.2%. A mode near a band's edge can count as local in one cell and not in another, and one can be missed if it's weakly localised, above all in a gap, or if it lies mostly on a displaced neighbour. Under 1,000 cm⁻¹ HSE06's values, which come from its forces, are now and then rough. ", "definitions": "A local mode here lies outside the perfect crystal's phonon bands (over 1% above their top, or in a gap and 2.5% clear of them), and has at least 30% of its kinetic energy on the light atoms and their neighbours. The defect's other atoms may have modes of their own, which are given apart, and only where they were calculated and lie over 2% above the bands. The point group is that of the atoms within about 3 Å of the defect, to 0.05 Å. Modes that it makes degenerate are given as one, at their mean, since the cell's shape and its k-points can split them, and can lower the point group too. Wavenumbers are harmonic unless they're called anharmonic, and are for each element's commonest isotope. Whether a mode shows in infrared absorption or Raman scattering isn't calculated. A light atom's force constants and own wavenumbers are with every other atom held, along its three principal axes, and aren't lines of a spectrum. Its quartiles are those of the wavenumbers among which its kinetic energy along that axis is shared once all atoms move. Inside the host's bands these are rough, since they rest mostly on the perfect crystal's force constants, and are no sharp lines. A small v is a vacancy.", "notes": ["The perfect host's force constants were calculated with the PAW file In_d_GW in place of In_d.", "A smaller cell, of 80 sites, was tried first and given up. A light atom's bond came out 1.1% off the search's."], "structure_in_r²SCAN": {"shape": "One O lies between the sites, with 4 In at 2.13 to 2.16 Å and 6 O at 2.54 to 2.64 Å. One O lies between the sites, with 1 O at 1.50 Å and 2 In at 2.09 to 2.15 Å. Those two atoms are 4.79 Å apart. Of the host's other atoms, these have drawn apart: In–O from 2.21 to 2.97 Å.", "point_group": "C1", "atoms_Å": {"O#1": "0.000 0.000 0.000", "O#2": "3.843 -2.855 0.118", "O#3": "2.548 -2.942 0.869", "In#4": "3.776 -1.293 -1.277", "In#5": "-0.988 1.345 1.327", "In#6": "1.321 0.981 -1.367", "In#7": "4.094 -4.475 1.508", "In#8": "-1.360 -1.342 -0.996", "In#9": "1.222 -1.233 1.289", "O#10": "-2.465 -0.081 0.622", "O#11": "0.651 2.461 0.041", "O#12": "0.051 -0.628 -2.470", "O#13": "0.069 -2.630 -0.054", "O#14": "2.630 -0.045 0.039", "O#15": "-0.051 -0.084 2.636", "O#16": "0.485 -0.053 -5.062"}, "largest_force_left_eV/Å": 0.007}, "electrons_in_r²SCAN": {"net_spin_μB": 0, "least_gap_within_one_spin_at_the_k_point_eV": 1.64, "energies_of_other_net_spins_above_it_unrelaxed_with_80_sites_and_one_k_point_eV": {"2 μB": 2.08}}, "top_of_the_host's_phonon_bands_in_r²SCAN": "628 cm⁻¹, from the force constants of a perfect cell of 160 sites. Those lack the long-range field of the longest longitudinal optical waves, which may lie higher, or in a gap. Without that field a gap among the optical bands can also close, and a mode in it then isn't listed.", "local_modes": [{"r²SCAN_wavenumber_cm⁻¹": 894, "degeneracy": 1, "lies": "42% above the host's phonon bands", "motion": "It mainly stretches O#3–O#2.", "shares_of_its_kinetic_energy": {"O#2": 0.5, "O#3": 0.5}, "moves_for_a_longest_of_1": {"O#2": "0.76 0.26 -0.59", "O#3": "-0.91 0.04 0.41"}, "changes_of_bonds_with_those_moves": {"O#2–O#3": 1.96, "O#2–In#4": -0.58, "O#2–In#7": 0.51}, "direction_of_O#2's_move": "17° from a ⟨110⟩ direction", "isotopes_in_r²SCAN": [{"change": "¹⁸O in place of ¹⁶O at O#2 and O#1", "wavenumber_cm⁻¹": 869, "shift_cm⁻¹": -24.9}, {"change": "¹⁸O in place of ¹⁶O at O#3", "wavenumber_cm⁻¹": 869, "shift_cm⁻¹": -24.8}], "by_method_with_80_sites_and_one_k_point_cm⁻¹": {"r²SCAN": 900, "HSE06": 993, "PBEsol": 890, "RPBE": 860}, "methods'_range_as_%_of_their_mean": 14.5}, {"r²SCAN_wavenumber_cm⁻¹": 687, "degeneracy": 1, "lies": "9% above the host's phonon bands", "shares_of_its_kinetic_energy": {"O#11": 0.34, "O#10": 0.24, "O#1": 0.16, "O#15": 0.02, "O#14": 0.02}, "moves_for_a_longest_of_1": {"O#1": "0.52 0.24 -0.38", "O#10": "-0.68 -0.48 0.12", "O#11": "-0.12 -0.76 -0.64", "O#12": "-0.06 0.06 0.19", "O#13": "0.06 -0.09 -0.01", "O#14": "-0.22 0.03 -0.11", "O#15": "0.03 -0.14 0.22", "O#16": "0.02 0.04 -0.05"}, "changes_of_bonds_with_those_moves": {"O#1–In#5": 0.35, "O#1–In#6": -0.71, "O#1–In#8": 0.31, "O#1–O#10": 1.31, "O#1–O#11": -1.14, "O#1–O#12": -0.52, "O#1–O#14": -0.73, "O#1–O#13": 0.31, "O#1–O#15": 0.62}, "isotopes_in_r²SCAN": [{"change": "¹⁸O in place of ¹⁶O at O#2 and O#1", "wavenumber_cm⁻¹": 682, "shift_cm⁻¹": -4.9}], "by_method_with_80_sites_and_one_k_point_cm⁻¹": {"r²SCAN": 718, "HSE06": 725, "PBEsol": 695, "RPBE": 709}, "methods'_range_as_%_of_their_mean": 4.3}, {"r²SCAN_wavenumber_cm⁻¹": 685, "degeneracy": 1, "lies": "9% above the host's phonon bands", "shares_of_its_kinetic_energy": {"O#12": 0.32, "O#11": 0.16, "O#1": 0.16, "O#10": 0.09, "O#16": 0.06, "O#13": 0.04, "O#15": 0.03}, "moves_for_a_longest_of_1": {"O#1": "-0.01 0.52 0.46", "O#10": "0.38 0.35 -0.04", "O#11": "-0.12 -0.58 -0.38", "O#12": "0.59 -0.13 -0.79", "O#13": "0.19 -0.29 0.05", "O#15": "-0.02 0.15 -0.24", "O#16": "-0.09 -0.21 0.36"}, "changes_of_bonds_with_those_moves": {"O#1–In#5": -0.65, "O#1–In#8": 0.56, "O#1–O#10": -0.5, "O#1–O#11": -1.1, "O#1–O#12": 1.39, "O#1–O#13": 0.82, "O#1–O#15": -0.69}, "isotopes_in_r²SCAN": [{"change": "¹⁸O in place of ¹⁶O at O#2 and O#1", "wavenumber_cm⁻¹": 680, "shift_cm⁻¹": -5.0}, {"change": "¹⁸O in place of ¹⁶O at O#12", "wavenumber_cm⁻¹": 681, "shift_cm⁻¹": -3.5}], "by_method_with_80_sites_and_one_k_point_cm⁻¹": {"r²SCAN": 711, "HSE06": 713, "PBEsol": 687, "RPBE": 701}, "methods'_range_as_%_of_their_mean": 3.7}, {"r²SCAN_wavenumber_cm⁻¹": 677, "degeneracy": 1, "lies": "8% above the host's phonon bands", "motion": "It's mostly a motion of other atoms, with under a tenth of its kinetic energy on O#2 and O#1.", "shares_of_its_kinetic_energy": {"O#10": 0.27, "O#12": 0.27, "O#11": 0.15, "O#16": 0.05, "O#1": 0.03}, "moves_for_a_longest_of_1": {"O#1": "0.28 -0.11 0.19", "O#10": "-0.77 -0.61 0.20", "O#11": "0.15 0.56 0.47", "O#12": "0.62 -0.18 -0.76", "O#13": "0.09 -0.14 0.06", "O#15": "0.05 -0.07 0.09", "O#16": "-0.09 -0.22 0.36"}, "changes_of_bonds_with_those_moves": {"O#1–In#8": 0.2, "O#1–In#9": -0.35, "O#1–O#10": 1.03, "O#1–O#11": 0.62, "O#1–O#12": 0.94, "O#1–O#14": -0.27}, "isotopes_in_r²SCAN": [{"change": "¹⁸O in place of ¹⁶O at O#2 and O#1", "wavenumber_cm⁻¹": 676, "shift_cm⁻¹": -1.2}]}, {"r²SCAN_wavenumber_cm⁻¹": 641, "degeneracy": 1, "lies": "2% above the host's phonon bands, but so near them that the longest longitudinal optical waves, which the cell lacks, may reach it", "shares_of_its_kinetic_energy": {"O#15": 0.24, "O#1": 0.12, "O#16": 0.06, "O#13": 0.05}, "moves_for_a_longest_of_1": {"O#1": "0.09 -0.41 -0.56", "O#2": "-0.06 0.16 -0.12", "O#3": "0.08 0.01 -0.02", "In#5": "-0.04 0.04 -0.01", "O#10": "0.17 0.07 -0.06", "O#11": "0.05 0.07 -0.08", "O#12": "0.21 -0.05 -0.10", "O#13": "-0.19 0.40 -0.11", "O#14": "0.02 -0.08 -0.17", "O#15": "0.05 -0.55 0.83", "O#16": "-0.17 -0.29 0.38"}, "changes_of_bonds_with_those_moves": {"O#2–In#4": -0.22, "O#2–In#7": 0.22, "O#1–In#5": 0.68, "O#1–In#6": -0.24, "O#1–In#8": -0.48, "O#1–O#11": 0.46, "O#1–O#12": -0.53, "O#1–O#13": -0.83, "O#1–O#15": 1.4}, "isotopes_in_r²SCAN": [{"change": "¹⁸O in place of ¹⁶O at O#2 and O#1", "wavenumber_cm⁻¹": 637, "shift_cm⁻¹": -3.9}, {"change": "¹⁸O in place of ¹⁶O at O#15", "no_value": "It then mixes with other modes, or no longer counts as local."}]}], "light_atoms_in_r²SCAN": [{"atom": "O#2", "neighbours_Å": {"O#3": 1.5, "In#4": 2.095, "In#7": 2.149}, "principal_axes": [{"axis": "-0.56 -0.46 0.69", "force_constant_eV/Å²": 26.9, "own_wavenumber_cm⁻¹": 676, "quartiles_cm⁻¹": [290, 620, 890]}, {"axis": "-0.78 0.57 -0.26", "force_constant_eV/Å²": 15.4, "own_wavenumber_cm⁻¹": 512, "quartiles_cm⁻¹": [200, 550, 600]}, {"axis": "0.27 0.68 0.68", "force_constant_eV/Å²": 2.55, "own_wavenumber_cm⁻¹": 208, "quartiles_cm⁻¹": [150, 170, 180]}]}, {"atom": "O#1", "neighbours_Å": {"In#5": 2.132, "In#6": 2.139, "In#8": 2.155, "In#9": 2.163, "O#10": 2.543, "O#11": 2.546, "O#12": 2.549, "O#14": 2.631, "O#13": 2.631, "O#15": 2.638}, "principal_axes": [{"axis": "0.62 -0.16 -0.77", "force_constant_eV/Å²": 17.8, "own_wavenumber_cm⁻¹": 549, "quartiles_cm⁻¹": [460, 560, 640]}, {"axis": "-0.51 -0.83 -0.23", "force_constant_eV/Å²": 16.8, "own_wavenumber_cm⁻¹": 535, "quartiles_cm⁻¹": [440, 540, 630]}, {"axis": "0.60 -0.53 0.60", "force_constant_eV/Å²": 11.7, "own_wavenumber_cm⁻¹": 446, "quartiles_cm⁻¹": [340, 440, 540]}]}], "bonds_by_method_with_80_sites_and_one_k_point_Å": {"O#2–O#3": {"r²SCAN": 1.497, "HSE06": 1.459, "PBEsol": 1.488, "RPBE": 1.511}, "mean from O#1 to In#5, In#6, In#8 and In#9": {"r²SCAN": 2.145, "HSE06": 2.139, "PBEsol": 2.146, "RPBE": 2.153}}, "host_crystal": {"primitive_cell_Å": ["5.0785 5.0785 5.0785", "5.0785 -5.0785 -5.0785", "-5.0785 5.0785 -5.0785"], "supercell_matrices": {"160 sites": [[-1, 1, 0], [-1, -1, -2], [-1, -2, -1]], "80 sites": [[1, 0, 1], [0, 1, 1], [-1, -1, 0]]}}, "run_times": ["r²SCAN relaxation, force constants and local modes, in VASP, in the small cell (82 atoms): 7,425 s on 16 vCPUs (Intel Xeon).", "r²SCAN relaxation, force constants and local modes, in VASP, in the main cell (162 atoms): 41,090 s on 32 vCPUs (AMD EPYC).", "r²SCAN relaxation and displacements, in VASP, in the small cell (82 atoms): 1,289 s on 16 vCPUs (AMD EPYC).", "HSE06 relaxation and displacements, in VASP, in the small cell (82 atoms): 3,083 s on 32 vCPUs (Intel Xeon).", "PBEsol relaxation and displacements, in VASP, in the small cell (82 atoms): 798 s on 16 vCPUs (AMD EPYC).", "RPBE relaxation and displacements, in VASP, in the small cell (82 atoms): 1,191 s on 16 vCPUs (AMD EPYC).", "r²SCAN single point at another spin, in VASP, in the small cell (82 atoms): 371 s on 16 vCPUs (AMD EPYC)."]}